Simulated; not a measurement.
{"formula": "Ca2RuIrSi2", "space_group": "P-4m2", "property": "orbital make-up of the electronic states", "method": {"name": "r²SCAN, with Löwdin's projections of the states", "program": "our DFT code", "known_error": "In our tests on 61 crystals, our DFT code and VASP agreed within 0.05 eV on a centre and 1 point on a share nine times in ten, but another choice of orbitals often changes a share by 10 to 60% of itself, and typically moves a centre by 0.1 eV, or by 0.3 for an early metal's d and 0.7 for a metal's p."}, "notes": ["Our DFT code projects the states on free atoms' orbitals, made orthogonal by Löwdin's method, and our own script averages over energy, so counts and shares are approximate.", "A shell's centre is the mean energy of the middle 80% of its filled states, over all its element's atoms, and its marks are the means around their 10% and 90% points. Its count includes its share of the bonds, so a formally empty shell has one too.", "Energies are from the Fermi level, and states are counted down to −12 eV, or −17 for Si 3p. A shell may have gaps between its marks, so its centre is a mean and needn't be a level. Weight in a distant band can pull a mark far out, and the centre too.", "Densities of states are of both spins, and are converged to about 5%, except beside narrow peaks and in dips. Those at the Fermi level are averaged over about 0.1 eV, so beside a steep edge they take in its tail.", "The rest of the states lies in shells that aren't named, such as most elements' outer s, or in no orbital, as between the atoms. Most metals' empty p shells aren't projected on, so their neighbours' counts and shares take in part of that weight.", "The empty d shell of Ca is projected on for the shares, and not for the counts.", "The d shell of Ca is wide enough to take in part of the neighbours' states, so its weight at the Fermi level can be too high.", "These states are calculated without spin–orbit coupling, which would split Ir 5d."], "structure": {"cell": {"a": 4.187, "c": 6.781}, "sites": [["Ca", "2g", 0, 0.5, 0.3257], ["Ru", "1a", 0, 0, 0], ["Ir", "1b", 0.5, 0.5, 0], ["Si", "2g", 0, 0.5, 0.8239]], "relaxed_in": "r²SCAN", "starting_structure": "a guess, made by putting other elements into another crystal's structure, and relaxing or resizing it with learned potentials"}, "values": {"filled_shells": {"Ru 4d": {"electrons_per_atom": 7.7, "centre_eV": -2.66, "lower_mark_eV": -5.4, "upper_mark_eV": -1.1}, "Ir 5d": {"electrons_per_atom": 8.3, "centre_eV": -3.52, "lower_mark_eV": -5.8, "upper_mark_eV": -1.5}, "Si 3p": {"electrons_per_atom": 3.2, "centre_eV": -3.47, "lower_mark_eV": -5.5, "upper_mark_eV": -0.9}}, "states_at_the_fermi_level_per_eV_per_atom": 0.45, "mean_states_per_eV_per_atom_in_ranges_from_the_fermi_level": {"−1.5 to 0 eV": 0.5, "−0.3 to 0 eV": 0.33, "0 to 0.3 eV": 0.48, "0 to 1.5 eV": 0.56}, "shares_at_the_fermi_level_percent": {"Ca 3d": 37, "Si 3p": 21, "Ru 4d": 16, "Ir 5d": 9, "the rest": 17}, "states_at_the_fermi_level_per_eV_per_atom_of_its_element": {"Ca 3d": 0.49, "Ru 4d": 0.43, "Ir 5d": 0.24, "Si 3p": 0.28}}, "ground_state": {"method": "r²SCAN", "program": "our DFT code", "energy_above_hull_meV_per_atom": 0, "magnetic_order": "none"}, "notes_on_the_results": {"notes": ["Within 1.5 eV of the Fermi level the density of states, per eV and atom and averaged over about 0.1 eV, is highest (0.99) at the lower end of that range. Within 1.5 eV of the Fermi level it is lowest (0.24) at −0.35 eV."]}, "run_times": {"this_property": ["Our DFT code, r²SCAN single point with density of states, 2 runs (6 atoms, 486 k-points, 2,560-point k-mesh for the density of states): 44 to 49 s each on 4 vCPUs (AMD EPYC).", "Of these, the runs added for the analysis of the shells (methods run: r²SCAN) used 3.3 vCPU-minutes.", "Of these, the runs added for the analysis of the Fermi level (methods run: r²SCAN) used 2.9 vCPU-minutes.", "A calculation may also rest on runs that weren't added for it."]}}